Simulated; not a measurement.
{"material": "P6₃/mmc WS₂(0001) on P2₁/c La₂Si₂O₇(011)", "family": "junctions of semiconductors and insulators", "design": {"substrate": "La2Si2O7", "film": "WS2", "fit": 1}, "method": "One abrupt interface between two stoichiometric slabs in vacuum, at 0 K, with the film strained to the substrate. Indices are on the axes of each space group's standard setting. Each crystal was relaxed beforehand in r²SCAN+rVV10 in VASP. The learned potential PET-MAD ranked its faces and endings, and with D3 chose the arrangement, and but for magnetic metals and some other magnets set the film's thinning and inner displacements and each slab's far face, which DFT holds as they are. r²SCAN+rVV10 in our DFT code (PAW, 480 eV, dipole correction) relaxed up to 6 Å on each side of the interface, and the same atoms of each slab alone, for up to three pairs of endings. The values are those of the pair with the highest work of separation less the cost of its two cuts, which is the potential's less what the bare slabs gain in DFT. Band edges are those of the unstrained bulk crystals in HSE06, plus any spin–orbit shift from r²SCAN in VASP, lined up by the atoms' potentials in each slab's middle, and followed to the interface along any field there.", "check_against_measurements": {"summary": "The valence offsets were compared with published measurements on 103 pairs, whatever face was measured, and the conduction offsets on 40, many of them derived from measured gaps. They were 0.91 and 0.93 eV off (root mean square). Half of the valence offsets were within 0.38 eV, but 19 missed by over 1 eV, and the worst by 3.9 eV. Sorted afterwards, those with a face that is said to be made neutral by a partly filled plane, or with a warning of a field, did no better than predicting no change, and those with a gap of over 6 eV were about 1.2 eV off. The work and the dipole are unchecked. About a fifth of the library was added after this comparison: most of its magnets, ordered alloys and semimetals, every crystal of over 24 atoms, and those with Pr, Nd or a noble gas.", "properties": {"valence offset": {"bar": "missed, with a mean error in a change of 0.92 eV, against a bar of 0.35 and 1.76 for predicting no change", "least_change_taken_as_resolved": "0.95 eV"}, "conduction offset": {"bar": "missed, with a mean error in a change of 0.70 eV, against a bar of 0.35 and 1.42 for predicting no change", "least_change_taken_as_resolved": "0.95 eV"}}}, "known_limit": "An outer plane is only partly filled on La₂Si₂O₇(011) (which keeps La of a plane of La₂O). Such a face's bare levels may be far from a real surface's, and so may the line-up where the crystals hardly bond. The comparison with measurements didn't count these among its partly filled polar planes.", "warnings": ["Only those faces of La₂Si₂O₇ that have small cells were tried, so it may have one of lower energy.", "Nothing tests whether the two crystals would react, or whether this interface could be grown. Other faces, endings or oxygen contents can give very different values."], "caution": "Some of these results are doubtful; see the notes after them.", "substrate": {"formula": "La2Si2O7", "space_group": "P2_1/c", "lattice_lengths_A": [5.424, 8.746, 14.177], "face": "(011)", "cells_in_the_ending": 1, "outer_planes_before_relaxing": "La, La at 0.4 Å, O₂ at 0.9 Å, O₃ at 1.4 Å", "hse06_gap_eV": 6.95, "r2scan_rvv10_gap_without_spin_orbit_coupling_eV": 5.57, "spin_orbit_coupling_included": true, "bare_ionisation_energy_eV": 5.21, "bare_electron_affinity_eV": -1.74}, "film": {"formula": "WS2", "space_group": "P6_3/mmc", "lattice_lengths_A": [3.167, 3.167, 12.419], "face": "(0001)", "cells_in_the_ending": 1, "outer_planes_before_relaxing": "S, W at 1.6 Å", "note": "The lattice lengths are the unstrained crystal's, and the bare levels the strained film's.", "hse06_gap_eV": 1.5, "r2scan_rvv10_gap_without_spin_orbit_coupling_eV": 1.11, "spin_orbit_coupling_included": true, "bare_ionisation_energy_eV": 5.41, "bare_electron_affinity_eV": 3.91}, "fit": "10 cells of WS₂(0001) on 1 of La₂Si₂O₇(011), with [1-100] along [100], in 85.6 Å² and 252 atoms; the film is strained by −0.2% and −1.2% in the plane and +0.9% along its normal", "values": {"valence_offset_eV": 0.35, "conduction_offset_eV": -5.1, "work_of_separation_J_per_m2": 0.34, "shortest_distance_across_A": 3.15, "interface_dipole_eV": 0.55, "alignment": "straddling (type I), with the lower conduction edge in WS₂ and the higher valence edge in WS₂"}, "standard_errors": {}, "definitions": {"valence_offset_eV": "The film's valence edge less the substrate's.", "conduction_offset_eV": "The film's conduction edge less the substrate's.", "work_of_separation_J_per_m2": "The energy to part the interface into two relaxed slabs, with the film still strained.", "shortest_distance_across_A": "The shortest distance between an atom of the substrate and one of the film.", "interface_dipole_eV": "How far joining raises the film's levels against the substrate's, from where a common vacuum level puts them."}, "search": ["the learned potential PET-MAD, with D3's dispersion, relaxed 32 placings, and has a work of separation of 0.66 J/m² for this one", "La₂Si₂O₇ ends, before relaxing and in one cell of its face, in La, La at 0.4 Å, O₂ at 0.9 Å, O₃ at 1.4 Å", "WS₂ ends, before relaxing and in one cell of its face, in S, W at 1.6 Å"], "other_endings": [], "bonding": "shortest distance across 3.15 Å (S–O, the film's atom first); contacts within 1.17 times their covalent radii and 0.7 Å of both atoms' shortest: S–La 7.0 per nm² at 3.25–3.40 Å", "structure": {"cell_A": [[5.424, 0.0, 0.0], [-0.094, 15.782, 0.0], [0.0, 0.0, 60.48]], "symbols": "La La O O O O O La O Si O O Si O Si Si O O O La O O O O La O O O Si Si O Si O O Si O La O O O O O La La La La O O O O O La O Si O O Si O Si Si O O O La O O O O La O O O Si Si O Si O O Si O La O O O O O La La La La O O O O O La O Si O O Si O Si Si O O O La O O O O La O O O Si Si O Si O O Si O La O O O O O La La S W S S W S S W S S W S S W S S W S S W S S W S S W S S W S S W S S W S S W S S W S S W S S W S S W S S W S S W S S W S S W S S W S S W S S W S S W S S W S S W S S W S S W S S W S S W S S W S S W S S W S S W S S W S S W S S W S S W S S W S", "substrate_atoms": 132, "positions_from_the_learned_potential_A": [[4.16, 8.81, 7.52], [4.36, 2.79, 7.72], [2.6, 10.46, 7.74], [-0.06, 10.71, 8.1], [1.25, 2.45, 7.95], [4.0, 0.8, 8.34], [0.51, 7.66, 8.18], [3.93, 12.67, 8.73], [2.92, 4.25, 8.92], [1.4, 10.67, 8.83], [3.04, 7.55, 9.04], [0.16, 4.46, 8.99], [1.49, 3.54, 9.13], [5.3, 14.54, 9.4], [1.48, 7.85, 9.47], [4.06, 15.57, 9.59], [1.75, 12.05, 9.56], [2.79, 14.56, 9.72], [1.4, 9.43, 9.9], [4.2, 5.78, 10.37], [1.45, 2.93, 10.67], [1.0, 6.94, 10.7], [4.53, 12.32, 10.82], [4.27, 0.71, 10.93], [1.28, 13.65, 11.31], [3.96, 10.02, 11.89], [2.75, 4.85, 12.06], [3.74, 7.36, 12.14], [1.52, 3.78, 12.06], [4.14, 11.61, 12.2], [0.16, 4.64, 12.34], [4.21, 0.27, 12.48], [-0.08, 15.01, 12.83], [2.79, 12.22, 12.87], [3.97, 8.76, 12.88], [2.75, 15.26, 12.91], [1.4, 6.82, 13.03], [-0.04, 11.92, 13.2], [1.87, 2.88, 13.35], [4.5, 1.54, 13.44], [5.34, 8.67, 13.77], [2.75, 8.84, 13.98], [4.08, 3.81, 14.17], [1.36, 0.88, 14.33], [4.07, 13.66, 14.61], [1.35, 10.73, 14.77], [2.68, 5.7, 14.96], [0.09, 5.87, 15.16], [0.93, 13.0, 15.5], [3.55, 11.66, 15.59], [0.04, 2.62, 15.74], [4.02, 7.72, 15.9], [2.58, 15.06, 16.03], [1.45, 5.78, 16.06], [2.63, 2.32, 16.07], [-0.01, 15.32, 16.11], [1.21, 14.27, 16.45], [5.3, 9.88, 16.56], [1.28, 2.92, 16.75], [3.94, 10.74, 16.86], [1.74, 7.15, 16.86], [2.71, 9.69, 16.97], [1.45, 4.51, 17.06], [4.11, 0.99, 17.55], [1.22, 13.83, 18.02], [0.89, 2.11, 18.09], [4.54, 7.59, 18.13], [4.11, 11.64, 18.2], [1.32, 8.71, 18.67], [3.98, 5.18, 19.16], [2.71, 0.0, 19.25], [3.69, 2.54, 19.36], [1.39, 14.73, 19.36], [4.15, 6.77, 19.47], [0.03, 15.59, 19.66], [4.12, 11.21, 19.76], [5.34, 10.16, 20.11], [2.79, 7.38, 20.15], [3.97, 3.91, 20.16], [2.75, 10.42, 20.19], [1.4, 1.97, 20.31], [5.38, 7.08, 20.48], [1.78, 13.81, 20.63], [4.4, 12.47, 20.72], [5.34, 3.82, 21.05], [2.75, 3.99, 21.26], [3.98, 14.75, 21.45], [1.26, 11.81, 21.61], [4.07, 8.82, 21.89], [1.35, 5.88, 22.05], [2.68, 0.85, 22.24], [0.09, 1.02, 22.44], [0.93, 8.15, 22.78], [3.55, 6.81, 22.87], [-0.05, 13.55, 23.02], [4.02, 2.88, 23.18], [2.58, 10.21, 23.31], [1.45, 0.94, 23.33], [2.53, 13.24, 23.33], [-0.0, 10.46, 23.29], [1.21, 9.43, 23.73], [5.27, 5.06, 23.83], [1.2, 13.86, 24.03], [3.91, 5.91, 24.15], [1.68, 2.35, 24.05], [2.68, 4.84, 24.14], [1.38, 15.46, 24.32], [4.08, 11.81, 24.94], [1.1, 9.03, 25.29], [0.8, 13.14, 25.4], [4.42, 2.81, 25.44], [3.99, 6.78, 25.52], [1.23, 3.92, 25.88], [4.05, 0.34, 26.23], [2.55, 10.93, 26.49], [3.53, 13.49, 26.46], [1.27, 9.93, 26.66], [3.98, 1.91, 26.7], [0.04, 10.97, 26.83], [3.96, 6.18, 27.07], [5.28, 5.24, 27.19], [2.45, 2.22, 27.17], [3.94, 14.83, 27.23], [2.52, 5.47, 27.25], [1.46, 12.83, 27.53], [5.03, 2.13, 27.9], [1.44, 8.94, 27.9], [4.19, 7.28, 28.22], [-0.03, 14.73, 27.95], [2.75, 14.99, 28.33], [1.1, 6.91, 28.51], [1.27, 0.86, 28.65], [4.73, 13.37, 52.96], [3.82, 14.95, 51.39], [4.73, 13.37, 49.82], [3.82, 14.95, 46.77], [4.73, 13.37, 45.2], [3.82, 14.95, 43.63], [4.73, 13.37, 40.5], [3.82, 14.95, 38.93], [4.73, 13.37, 37.36], [0.19, 14.93, 34.35], [1.11, 13.37, 32.76], [0.19, 14.97, 31.23], [4.75, 10.22, 52.96], [3.84, 11.79, 51.39], [4.75, 10.22, 49.82], [3.84, 11.79, 46.77], [4.75, 10.22, 45.2], [3.84, 11.79, 43.63], [4.75, 10.21, 40.5], [3.84, 11.79, 38.93], [4.75, 10.21, 37.36], [0.2, 11.79, 34.31], [1.12, 10.22, 32.74], [0.21, 11.8, 31.16], [2.02, 11.79, 52.96], [1.11, 13.37, 51.39], [2.02, 11.79, 49.82], [1.11, 13.37, 46.77], [2.03, 11.79, 45.2], [1.12, 13.37, 43.63], [2.03, 11.79, 40.5], [1.12, 13.37, 38.93], [2.03, 11.79, 37.36], [2.91, 13.35, 34.33], [3.82, 11.79, 32.74], [2.92, 13.38, 31.19], [4.76, 7.06, 52.96], [3.85, 8.64, 51.39], [4.76, 7.06, 49.82], [3.85, 8.64, 46.77], [4.77, 7.06, 45.2], [3.86, 8.64, 43.63], [4.77, 7.06, 40.5], [3.86, 8.63, 38.93], [4.77, 7.06, 37.36], [0.22, 8.66, 34.33], [1.13, 7.06, 32.79], [0.22, 8.63, 31.2], [2.04, 8.64, 52.96], [1.13, 10.22, 51.39], [2.04, 8.64, 49.82], [1.13, 10.22, 46.77], [2.04, 8.64, 45.2], [1.13, 10.21, 43.63], [2.05, 8.64, 40.5], [1.13, 10.21, 38.93], [2.05, 8.64, 37.36], [2.93, 10.22, 34.31], [3.83, 8.65, 32.75], [2.93, 10.21, 31.16], [4.78, 3.9, 52.96], [3.87, 5.48, 51.39], [4.78, 3.9, 49.82], [3.87, 5.48, 46.77], [4.78, 3.9, 45.2], [3.87, 5.48, 43.63], [4.79, 3.9, 40.5], [3.88, 5.48, 38.93], [4.79, 3.9, 37.36], [0.24, 5.5, 34.37], [1.16, 3.9, 32.82], [0.24, 5.46, 31.24], [2.06, 5.48, 52.96], [1.15, 7.06, 51.39], [2.06, 5.48, 49.82], [1.15, 7.06, 46.77], [2.06, 5.48, 45.2], [1.15, 7.06, 43.63], [2.06, 5.48, 40.5], [1.15, 7.06, 38.93], [2.06, 5.48, 37.36], [2.95, 7.08, 34.35], [3.85, 5.48, 32.8], [2.94, 7.05, 31.22], [4.8, 0.75, 52.96], [3.89, 2.32, 51.39], [4.8, 0.75, 49.82], [3.89, 2.32, 46.77], [4.8, 0.75, 45.2], [3.89, 2.32, 43.63], [4.8, 0.74, 40.5], [3.89, 2.32, 38.93], [4.8, 0.75, 37.36], [0.27, 2.32, 34.39], [1.18, 0.75, 32.82], [0.26, 2.33, 31.26], [2.08, 2.33, 52.96], [1.17, 3.9, 51.39], [2.08, 2.33, 49.82], [1.17, 3.9, 46.77], [2.08, 2.33, 45.2], [1.17, 3.9, 43.63], [2.08, 2.32, 40.5], [1.17, 3.9, 38.93], [2.08, 2.32, 37.36], [2.97, 3.92, 34.38], [3.87, 2.34, 32.82], [2.96, 3.9, 31.23], [2.01, 14.95, 52.96], [1.19, 0.75, 51.39], [2.0, 14.95, 49.82], [1.19, 0.75, 46.77], [2.01, 14.95, 45.2], [1.19, 0.74, 43.63], [2.01, 14.95, 40.5], [1.19, 0.74, 38.93], [2.01, 14.95, 37.36], [2.99, 0.73, 34.38], [3.8, 14.95, 32.79], [3.0, 0.77, 31.25]], "relaxed_positions_A": [[4.16, 8.81, 7.52], [4.36, 2.79, 7.72], [2.6, 10.46, 7.74], [-0.06, 10.71, 8.1], [1.25, 2.45, 7.95], [4.0, 0.8, 8.34], [0.51, 7.66, 8.18], [3.93, 12.67, 8.73], [2.92, 4.25, 8.92], [1.4, 10.67, 8.83], [3.04, 7.55, 9.04], [0.16, 4.46, 8.99], [1.49, 3.54, 9.13], [5.3, 14.54, 9.4], [1.48, 7.85, 9.47], [4.06, 15.57, 9.59], [1.75, 12.05, 9.56], [2.79, 14.56, 9.72], [1.4, 9.43, 9.9], [4.2, 5.78, 10.37], [1.45, 2.93, 10.67], [1.0, 6.94, 10.7], [4.53, 12.32, 10.82], [4.27, 0.71, 10.93], [1.28, 13.65, 11.31], [3.96, 10.02, 11.89], [2.75, 4.85, 12.06], [3.74, 7.36, 12.14], [1.52, 3.78, 12.06], [4.14, 11.61, 12.2], [0.16, 4.64, 12.34], [4.21, 0.27, 12.48], [-0.08, 15.01, 12.83], [2.79, 12.22, 12.87], [3.97, 8.76, 12.88], [2.75, 15.26, 12.91], [1.4, 6.82, 13.03], [-0.04, 11.92, 13.2], [1.87, 2.88, 13.35], [4.5, 1.54, 13.44], [5.34, 8.67, 13.77], [2.75, 8.84, 13.98], [4.08, 3.81, 14.17], [1.36, 0.88, 14.33], [4.07, 13.66, 14.61], [1.35, 10.73, 14.77], [2.68, 5.7, 14.96], [0.09, 5.87, 15.16], [0.93, 13.0, 15.5], [3.55, 11.66, 15.59], [0.04, 2.62, 15.74], [4.02, 7.72, 15.9], [2.58, 15.06, 16.03], [1.45, 5.78, 16.06], [2.63, 2.32, 16.07], [-0.01, 15.32, 16.11], [1.21, 14.27, 16.45], [5.3, 9.88, 16.56], [1.28, 2.92, 16.75], [3.94, 10.74, 16.86], [1.74, 7.15, 16.86], [2.71, 9.69, 16.97], [1.45, 4.51, 17.06], [4.11, 0.99, 17.55], [1.22, 13.83, 18.02], [0.89, 2.11, 18.09], [4.54, 7.59, 18.13], [4.11, 11.64, 18.2], [1.32, 8.71, 18.67], [3.98, 5.18, 19.16], [2.71, 0.0, 19.25], [3.69, 2.54, 19.36], [1.39, 14.73, 19.36], [4.15, 6.77, 19.47], [0.03, 15.59, 19.66], [4.12, 11.21, 19.76], [5.34, 10.16, 20.11], [2.79, 7.38, 20.15], [3.97, 3.91, 20.16], [2.75, 10.42, 20.19], [1.4, 1.97, 20.31], [5.38, 7.08, 20.48], [1.78, 13.81, 20.63], [4.4, 12.47, 20.72], [5.34, 3.82, 21.05], [2.75, 3.99, 21.26], [3.98, 14.75, 21.45], [1.26, 11.81, 21.61], [4.07, 8.82, 21.89], [1.35, 5.88, 22.05], [2.68, 0.85, 22.24], [0.09, 1.02, 22.44], [0.93, 8.15, 22.78], [3.55, 6.81, 22.87], [-0.05, 13.55, 23.02], [4.02, 2.88, 23.18], [2.58, 10.21, 23.31], [1.45, 0.95, 23.32], [2.52, 13.24, 23.38], [-0.0, 10.46, 23.36], [1.21, 9.42, 23.74], [5.28, 5.07, 23.89], [1.18, 13.89, 24.03], [3.91, 5.93, 24.16], [1.69, 2.36, 24.05], [2.69, 4.85, 24.16], [1.37, 15.48, 24.34], [4.04, 11.83, 24.86], [1.14, 8.97, 25.3], [0.74, 13.19, 25.41], [4.43, 2.77, 25.53], [3.97, 6.78, 25.56], [1.23, 3.94, 25.8], [4.08, 0.3, 26.39], [2.53, 10.91, 26.47], [3.5, 13.45, 26.56], [1.27, 9.91, 26.64], [3.92, 1.9, 26.78], [0.02, 10.94, 26.82], [3.96, 6.16, 27.09], [5.31, 5.26, 27.22], [2.34, 2.16, 27.12], [3.89, 14.78, 27.37], [2.55, 5.39, 27.29], [1.39, 12.79, 27.48], [4.82, 2.13, 28.11], [1.43, 8.97, 27.94], [4.15, 7.24, 28.28], [-0.11, 14.65, 28.15], [2.68, 14.95, 28.45], [1.13, 6.91, 28.42], [1.17, 0.84, 28.54], [4.74, 13.37, 53.19], [3.83, 14.94, 51.62], [4.74, 13.37, 50.05], [3.83, 14.94, 47.0], [4.74, 13.37, 45.43], [3.83, 14.94, 43.86], [4.74, 13.36, 40.73], [3.83, 14.94, 39.16], [4.74, 13.37, 37.59], [0.2, 14.93, 34.39], [1.12, 13.38, 32.8], [0.2, 14.97, 31.26], [4.76, 10.21, 53.19], [3.85, 11.79, 51.62], [4.76, 10.21, 50.05], [3.85, 11.79, 47.0], [4.76, 10.21, 45.43], [3.85, 11.79, 43.86], [4.76, 10.21, 40.73], [3.85, 11.79, 39.16], [4.76, 10.21, 37.59], [0.22, 11.79, 34.34], [1.13, 10.22, 32.76], [0.22, 11.81, 31.2], [2.04, 11.79, 53.19], [1.13, 13.37, 51.62], [2.04, 11.79, 50.05], [1.13, 13.37, 47.0], [2.04, 11.79, 45.43], [1.13, 13.36, 43.86], [2.04, 11.79, 40.73], [1.13, 13.36, 39.16], [2.04, 11.79, 37.59], [2.92, 13.36, 34.37], [3.83, 11.8, 32.77], [2.92, 13.39, 31.22], [4.78, 7.05, 53.19], [3.87, 8.63, 51.62], [4.78, 7.05, 50.05], [3.87, 8.63, 47.0], [4.78, 7.05, 45.43], [3.87, 8.63, 43.86], [4.78, 7.05, 40.73], [3.87, 8.63, 39.16], [4.78, 7.05, 37.59], [0.23, 8.66, 34.35], [1.14, 7.07, 32.8], [0.23, 8.64, 31.2], [2.06, 8.63, 53.19], [1.15, 10.21, 51.62], [2.06, 8.63, 50.05], [1.15, 10.21, 47.0], [2.06, 8.63, 45.43], [1.15, 10.21, 43.86], [2.06, 8.63, 40.73], [1.15, 10.21, 39.16], [2.06, 8.63, 37.59], [2.93, 10.22, 34.34], [3.84, 8.65, 32.77], [2.94, 10.22, 31.18], [4.8, 3.9, 53.19], [3.89, 5.48, 51.62], [4.8, 3.9, 50.05], [3.89, 5.48, 47.0], [4.8, 3.9, 45.43], [3.89, 5.47, 43.86], [4.8, 3.9, 40.73], [3.89, 5.47, 39.16], [4.8, 3.9, 37.59], [0.25, 5.51, 34.38], [1.17, 3.92, 32.84], [0.25, 5.47, 31.25], [2.07, 5.48, 53.19], [1.16, 7.05, 51.62], [2.07, 5.48, 50.05], [1.16, 7.05, 47.0], [2.08, 5.48, 45.43], [1.16, 7.05, 43.86], [2.08, 5.47, 40.73], [1.17, 7.05, 39.16], [2.08, 5.47, 37.59], [2.95, 7.09, 34.36], [3.86, 5.49, 32.81], [2.95, 7.05, 31.22], [4.81, 0.74, 53.19], [3.9, 2.32, 51.62], [4.81, 0.74, 50.05], [3.9, 2.32, 47.0], [4.82, 0.74, 45.43], [3.91, 2.32, 43.86], [4.82, 0.74, 40.73], [3.91, 2.32, 39.16], [4.82, 0.74, 37.59], [0.27, 2.34, 34.41], [1.18, 0.76, 32.85], [0.27, 2.34, 31.28], [2.09, 2.32, 53.19], [1.18, 3.9, 51.62], [2.09, 2.32, 50.05], [1.18, 3.9, 47.0], [2.09, 2.32, 45.43], [1.18, 3.9, 43.86], [2.1, 2.32, 40.73], [1.18, 3.89, 39.16], [2.1, 2.32, 37.59], [2.98, 3.93, 34.41], [3.88, 2.34, 32.84], [2.97, 3.9, 31.25], [2.02, 14.95, 53.19], [1.2, 0.74, 51.62], [2.02, 14.95, 50.05], [1.2, 0.74, 47.0], [2.02, 14.95, 45.43], [1.2, 0.74, 43.86], [2.02, 14.94, 40.73], [1.2, 0.74, 39.16], [2.02, 14.94, 37.59], [3.0, 0.74, 34.41], [3.81, 14.95, 32.82], [3.0, 0.77, 31.27]], "largest_force_eV_per_A": 0.075}, "notes_on_the_results": {"warnings": ["Alone, the slab of La₂Si₂O₇ has states deep in its gap, as a face that isn't fully reconstructed does. Its bare levels, the dipole and the work may therefore be far from a real surface's.", "The joined cell has rearranged, moving an atom of S in WS₂ by 1.8 Å, and another search could end elsewhere.", "Alone, the slab of WS₂ has rearranged, moving an atom of S by 1.8 Å, much as in the joined cell. Its bare levels are that slab's, and the work is measured against it."]}, "run_times": ["structure search with the learned potential PET-MAD and D3 (252 atoms): 768 s on 16 vCPUs (AMD EPYC).", "r²SCAN+rVV10 potentials and edges of a bulk crystal in our DFT code, 2 runs (6 to 44 atoms): 7 to 11 s each on 16 vCPUs (AMD EPYC).", "HSE06 band edges of a bulk crystal in our DFT code (44 atoms): 19 s on 60 vCPUs (AMD EPYC).", "HSE06 band edges of a bulk crystal in our DFT code (6 atoms): 10 s on 16 vCPUs (AMD EPYC).", "r²SCAN+rVV10 relaxation of a slab in our DFT code, 3 runs (120 to 252 atoms): 163 to 2,767 s each on 16 vCPUs (AMD EPYC, Intel Xeon).", "r²SCAN+rVV10 single point of a slab in our DFT code, 3 runs (120 to 252 atoms): 57 to 439 s each on 16 vCPUs (AMD EPYC)."]}